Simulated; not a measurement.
{"formula": "Hf2Rh3Sn2", "space_group": "R3m", "property": "Bader charges", "method": {"name": "r²SCAN, with Bader's analysis of the density", "program": "our DFT code", "known_error": "In our tests on over 100 crystals, our DFT code's and VASP's mean charges of an element differed by 0.01 e in the median, and by about 0.3 e at most, in perchlorates, where our DFT code's match a calculation with all the electrons."}, "notes": ["Sites are numbered by element in the order of the structure's list, and are given only where an element's atoms differ by 0.05 e or more.", "A Bader charge is not an oxidation state: in a salt it's usually smaller, and in an alloy it also counts how the atoms share the space.", "Our own script averages the atoms' charges, and gives any maximum of the density on a bond between two like atoms of a non-metal or metalloid to those atoms.", "Electrons between the atoms, as in an electride, count as an atom's unless the density has a maximum there.", "The values leave out spin–orbit coupling.", "The remaining notes are on the crystal's structure and ground state.", "The magnetic orders were compared without spin–orbit coupling, which is strong on Rh, and can change which is lowest.", "r²SCAN can give a metal moments that are too large, or that the real one lacks, and can choose the wrong order."], "structure": {"cell": {"a": 4.506, "c": 21.994}, "sites": [["Hf", "3a", 0, 0, 0], ["Hf", "3a", 0, 0, 0.4932], ["Rh", "3a", 0, 0, 0.1234], ["Rh", "3a", 0, 0, 0.6202], ["Rh", "3a", 0, 0, 0.8726], ["Sn", "3a", 0, 0, 0.2511], ["Sn", "3a", 0, 0, 0.7438]], "relaxed_in": "r²SCAN", "starting_structure": "a guess, made by putting other elements into another crystal's structure, and relaxing or resizing it with learned potentials"}, "values": {"mean_charges_e": {"Hf": 1.71, "Rh": -1.23, "Sn": 0.13}, "charges_of_unlike_sites_e": {"Rh1": -1.41, "Rh2": -1.35, "Rh3": -0.92, "Sn1": 0.27, "Sn2": -0.01}, "mean_basin_volumes_Å3": {"Hf": 13.9, "Rh": 20.1, "Sn": 20.3}}, "ground_state": {"method": "r²SCAN", "program": "our DFT code", "energy_above_hull_meV_per_atom": 0, "magnetic_order": "ferromagnetic"}, "run_times": {"this_property": ["Our DFT code, r²SCAN single point with Bader charges (7 atoms, 864 k-points, spin-polarised): 42 s on 16 vCPUs (AMD EPYC)."]}}